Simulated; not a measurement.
{"formula": "La2Al2GeS8", "space_group": "Cmc2_1", "property": "elastic stiffness", "method": {"name": "r²SCAN, from the stresses under strains of about 1% with the atoms relaxed, at 0 K", "program": "dft", "known_error": "In our tests of r²SCAN on semiconductors and insulators without moments, the bulk modulus was typically 6% from the measured one (167 crystals), and the shear modulus 4%, mostly too high (57)."}, "notes": ["The constants are the independent ones, in Voigt's notation, with x along a and y in the plane of a and b.", "The first three moduli are a polycrystal's, as Hill's means of Reuss's and Voigt's bounds, and they give the sound speeds and the Debye temperature. The hydrostatic bulk modulus is a single crystal's, in the limit of zero pressure. The minimum conductivity is Cahill's estimate of what vibrations alone would carry in the same solid fully disordered, at high temperature, and isn't the crystal's.", "An elastically stable crystal can still have unstable vibrations.", "The remaining notes are on the crystal's structure and ground state.", "The gap in r²SCAN is typically 20 to 30% too narrow, by our tests."], "values": {"bulk_modulus_GPa": 53.2, "shear_modulus_GPa": 26.1, "young_modulus_GPa": 67.3, "poisson_ratio": 0.29, "elastically_stable": true, "elastic_constants_GPa": {"C11": 115, "C12": 48.4, "C13": 32.3, "C22": 105, "C23": 28.8, "C33": 64.8, "C44": 18.6, "C55": 23.3, "C66": 34.6}, "density_g_per_cm3": 3.7, "hydrostatic_bulk_modulus_GPa": 50.5, "bulk_modulus_bounds_GPa": [50.5, 55.9], "shear_modulus_bounds_GPa": [25.2, 27.0], "universal_anisotropy_index": 0.45, "bulk_over_shear_modulus": 2.04, "young_moduli_along_x_y_z_GPa": [86.1, 80.2, 53.0], "linear_compressibilities_along_x_y_z_per_TPa": [3.44, 4.77, 11.6], "longitudinal_sound_speed_km_per_s": 4.88, "transverse_sound_speed_km_per_s": 2.66, "mean_sound_speed_km_per_s": 2.96, "debye_temperature_K": 311, "minimum_lattice_thermal_conductivity_W_per_m_K": 0.7}, "structure": {"cell": {"a": 17.71, "b": 5.822, "c": 11.518}, "sites": [["La", "8b", 0.1381, 0.0388, 0], ["Al", "8b", 0.1937, 0.4937, 0.2923], ["Ge", "4a", 0, 0.4215, 0.726], ["S", "4a", 0, 0.2035, 0.5706], ["S", "4a", 0, 0.2334, 0.8921], ["S", "8b", 0.0919, 0.3101, 0.2235], ["S", "8b", 0.1902, 0.1327, 0.7423], ["S", "8b", 0.1916, 0.4642, 0.4835]], "relaxed_in": "r²SCAN", "starting_structure": "a guess, made by putting other elements into another crystal's structure, and relaxing or resizing it with learned potentials"}, "ground_state": {"method": "r²SCAN", "program": "dft", "energy_above_hull_meV_per_atom": 0, "magnetic_order": "none"}, "run_times": {"this_property": ["r²SCAN relaxation in a fixed cell for the elastic constants, 7 runs (26 atoms, 45 k-points): from 23 s (4 steps) to 51 s (5 steps) on 16 vCPUs (AMD EPYC), summing to 4.5 min."]}}